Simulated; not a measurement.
{"formula": "Ra2CuSi2O7", "space_group": "P-42_1m", "property": "effective masses", "method": {"name": "r²SCAN without spin–orbit coupling or phonons, as the bare bands' conductivity masses, averaged over each edge's carriers at 300 K", "program": "The DFT code and BoltzTraP2 26.3.1"}, "notes": ["A carrier's mass is the harmonic mean over directions.", "The distance to the next band is the least at one k-point, among the states within 0.1 eV of the edge.", "Spin–orbit coupling on its heavy atoms can change the masses markedly.", "The moments are held in their order, which a real crystal may have lost at 300 K. Another order, even of nearly the same energy, can halve or double a heavy mass.", "Values are capped at 50 mₑ. A heavier mass is only rough, and the interpolation's noise can make it far too light.", "The remaining notes are on the crystal's structure and ground state.", "Nearly all the compounds of Ra from which the hull is built are copies of like elements' compounds, so a missing competing phase is likelier than usual.", "r²SCAN can choose the wrong magnetic order, or give one to a crystal that really has none."], "caution": "Some of these results are doubtful; see the notes after them.", "structure": {"cell": {"a": 8.416, "c": 5.431}, "sites": [["Ra", "4e", 0.1677, 0.6677, 0.4916], ["Cu", "2a", 0, 0, 0], ["Si", "4e", 0.3668, 0.8668, 0.0194], ["O", "2c", 0, 0.5, 0.8795], ["O", "4e", 0.3669, 0.8669, 0.7244], ["O", "8f", 0.078, 0.1991, 0.8555]], "relaxed_in": "r²SCAN", "starting_structure": "a guess, made by putting other elements into another crystal's structure, with its cell estimated from like compounds, by learned potentials and a fit to DFT's volumes"}, "values": {"electron_mass_mₑ": "over 50", "electron_masses_by_direction_mₑ": {"in the ab plane": "over 50", "along c": "over 50"}, "electron_density_of_states_mass_mₑ": 24, "effective_density_of_conduction_states_at_300_K_per_cm3": 2.9e+21, "conduction_bottom_at": "A", "distance_to_the_next_conduction_band_of_its_spin_eV": 2.15, "hole_mass_mₑ": 3.9, "hole_masses_by_direction_mₑ": {"in the ab plane": 2.6, "along c": "over 50"}, "hole_density_of_states_mass_mₑ": 8.3, "effective_density_of_valence_states_at_300_K_per_cm3": 6e+20, "valence_top_at": "R", "distance_to_the_next_valence_band_of_its_spin_eV": 0.04}, "ground_state": {"method": "r²SCAN", "program": "dft", "energy_above_hull_meV_per_atom": 28, "magnetic_order": "antiferromagnetic"}, "notes_on_the_results": {"notes": ["Electrons, whose edge lies at A: 170 mₑ in the ab plane and 370 along c, with a harmonic mean of 210. Their density-of-states mass, with all bands and valleys, is 23.7 mₑ. At the edge's own wavevector, the next band of its spin lies 3.54 eV higher. Among the states within 0.1 eV of the edge, that vertical distance falls to about 2.15 eV.", "Holes, whose edge lies at R: 2.61 mₑ in the ab plane and 170 along c, with a harmonic mean of 3.89. Their density-of-states mass, with all bands and valleys, is 8.30 mₑ. At the edge's own wavevector, the next band of its spin lies 0.25 eV lower. Among the states within 0.1 eV of the edge, that vertical distance falls to about 0.04 eV.", "The gap of these bands, 1.59 eV, is well under HSE06's, 3.86, but HSE06 can overstate the gaps of such compounds, so either may be the nearer.", "The remaining notes are on the crystal's structure and ground state.", "Another structure of this formula, one built by analogy with a form of Ba₂CuSi₂O₇, in space group C2/c, lies 7 meV per atom below the crystal.", "Without a U, the gap in r²SCAN of a compound with moments on an open d shell can be several times too narrow."], "on_the_method": {"known_error": "We have no test on magnets or on bands as narrow as its electrons' and holes', whose masses depend strongly on the functional, and whose real carriers often hop as small polarons."}}, "run_times": {"this_property": ["r²SCAN single point with band energies, 5 runs (24 atoms, 175 k-points, spin-polarised): from 1.9 min (bands at 26 k-points) to 9.6 min (bands at 320 k-points) on 16 vCPUs (Intel Xeon), summing to 32 min.", "BoltzTraP2, band interpolation and Boltzmann transport (24 atoms, 10 bands, 393 irreducible k-points): 4 s on 4 vCPUs (AMD EPYC).", "Together these used 8.5 vCPU-hours."]}}